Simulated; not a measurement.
{"formula": "Fr2TlLaCl6", "space_group": "Fm-3m", "property": "effective masses", "method": {"name": "r²SCAN+rVV10 without spin–orbit coupling or phonons, as the bare bands' conductivity masses, averaged over each edge's carriers at 300 K", "program": "The DFT code and BoltzTraP2 26.3.1", "known_error": "We have no test on bands as narrow as its electrons', whose masses depend strongly on the functional, and whose real carriers often hop as small polarons, while in our tests the holes' masses of nine semiconductors were 13% off HSE06's."}, "notes": ["The distance to the next band is the least at one k-point, among the states within 0.1 eV of the edge.", "A density-of-states mass gives the effective density of states at 300 K, and can lie under the conductivity mass where a band isn't parabolic.", "Spin–orbit coupling on its heavy atoms can change the masses markedly.", "Values are capped at 50 mₑ. A heavier mass is only rough, and the interpolation's noise can make it far too light.", "The remaining notes are on the crystal's structure and ground state.", "Nearly all the compounds of Fr from which the hull is built are copies of like elements' compounds, so a missing competing phase is likelier than usual.", "Without spin–orbit coupling, the gap in r²SCAN+rVV10 of a halide of Tl or Pb is typically about 10% too narrow.", "With spin–orbit coupling a gap in r²SCAN+rVV10 is usually too narrow, so it needn't be nearer the real one than the gap without."], "caution": "Some of these results are doubtful; see the notes after them.", "structure": {"cell": {"a": 11.544}, "sites": [["Fr", "8c", 0.25, 0.25, 0.25], ["Tl", "4a", 0, 0, 0], ["La", "4b", 0.5, 0.5, 0.5], ["Cl", "24e", 0.2613, 0, 0]], "relaxed_in": "r²SCAN+rVV10", "starting_structure": "a guess, made by putting other elements into a known structure and scaling its cell"}, "values": {"electron_mass_mₑ": "over 50", "electron_density_of_states_mass_mₑ": 23, "effective_density_of_conduction_states_at_300_K_per_cm3": 2.8e+21, "conduction_bottom_at": "Γ", "distance_to_the_next_conduction_band_eV": 0.02, "hole_mass_mₑ": 0.67, "hole_density_of_states_mass_mₑ": 1.6, "effective_density_of_valence_states_at_300_K_per_cm3": 5e+19, "valence_top_at": "L", "distance_to_the_next_valence_band_eV": 1.49}, "ground_state": {"method": "r²SCAN+rVV10", "program": "dft", "energy_above_hull_meV_per_atom": 58, "magnetic_order": "none"}, "notes_on_the_results": {"notes": ["Electrons, whose edge lies at Γ: 83 mₑ in all directions. Their density-of-states mass, with all bands and valleys, is 23.2 mₑ. At the edge's own wavevector, the next band lies 0.02 eV higher. Among the states within 0.1 eV of the edge, that vertical distance is no smaller.", "With spin–orbit coupling the conduction bottom is at X, so the electrons' masses may differ from these."]}, "run_times": {"this_property": ["r²SCAN+rVV10 single point with band energies (10 atoms, 3×3×3 k-mesh, bands at 10 k-points): 16 s on 4 vCPUs (AMD EPYC).", "r²SCAN+rVV10 single point with band energies, 4 runs (10 atoms, 3×3×3 k-mesh): from 25 s (bands at 65 k-points) to 67 s (bands at 320 k-points) on 16 vCPUs (Intel Xeon), summing to 2.9 min.", "BoltzTraP2, band interpolation and Boltzmann transport (10 atoms, 12 bands, 162 irreducible k-points): 7 s on 4 vCPUs (Intel Xeon).", "Together these used 47 vCPU-minutes."]}}